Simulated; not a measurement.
{"material": "amorphous Si₇₅Al₂₅ oxynitride with 25% N", "family": "silicate, aluminate and oxynitride glasses", "design": {"Al": 25, "Mg": 0, "Sr": 0, "La": 0, "Y": 0, "Sc": 0, "Ta": 0, "Ti": 0, "nitrogen": 25}, "nominal_atomic_percent": {"Si": 28.12, "Al": 9.38, "O": 46.88, "N": 15.62}, "method": "One small cell of this glass, which a learned potential quenched from the melt. r²SCAN in the DFT code relaxed the atoms without spin, in a cell whose volume the potential had set, and HSE06 was run on the result. A gap lies between a cell's highest filled and lowest empty levels at Γ, so tail and defect states count. The formation energy is from the elements' crystals and O₂ and N₂ molecules, with no correction. The quench is many orders of magnitude faster than any real melt's, and the glass has no hydrogen or pores, so a deposited film may be denser or lighter. This composition may crystallise, unmix or lose nitrogen when it is really melted.", "check_against_measurements": "None of these values has been checked against measurements.", "atoms_in_the_cell": {"Al": 7, "N": 13, "O": 37, "Si": 23}, "shows_crystalline_order": false, "formation_energy_ev_per_atom": -2.35, "r2scan_gap_ev": 3.774, "hse06_gap_ev": 4.715, "relaxation": {"converged": true, "steps": 8, "energy_change_ev": -0.12, "largest_force_left_ev_per_angstrom": 0.033}, "structure_from_the_learned_potential": {"cubic_cell_side_angstrom": 10.12, "positions_angstrom": {"Al": [[7.677, 3.558, 3.434], [5.654, 3.183, 5.063], [2.988, 4.396, 8.69], [2.662, 2.916, 4.145], [5.968, 9.712, 2.963], [1.905, 10.058, 9.856], [8.127, 3.334, 6.578]], "N": [[1.936, 6.643, 2.316], [0.624, 0.573, 8.607], [2.013, 4.617, 0.154], [4.584, 0.666, 2.274], [8.713, 0.359, 6.479], [2.083, 8.132, 9.608], [6.814, 8.709, 7.45], [7.44, 2.472, 5.015], [4.64, 3.607, 8.266], [2.944, 1.316, 0.455], [7.166, 3.45, 8.118], [6.781, 9.685, 4.717], [1.877, 9.401, 1.624]], "O": [[5.308, 7.589, 5.528], [6.06, 4.576, 6.03], [9.126, 0.767, 3.746], [7.964, 7.16, 5.484], [1.159, 8.776, 4.11], [4.879, 3.199, 1.104], [5.766, 7.746, 9.974], [5.036, 5.749, 1.561], [5.626, 1.395, 9.724], [8.213, 2.624, 2.125], [2.18, 1.216, 3.489], [7.29, 0.125, 1.976], [9.84, 2.842, 9.758], [1.33, 3.663, 4.929], [3.487, 9.52, 4.879], [1.31, 0.63, 5.909], [5.568, 8.073, 2.541], [5.872, 3.944, 3.388], [9.88, 2.571, 6.813], [6.163, 1.16, 7.319], [1.658, 4.274, 7.529], [0.616, 4.095, 2.056], [3.565, 6.034, 8.387], [8.307, 5.085, 3.824], [0.29, 6.451, 4.606], [7.529, 6.603, 1.431], [6.284, 6.115, 8.064], [3.264, 8.326, 7.131], [9.398, 5.291, 0.064], [2.858, 6.934, 4.885], [9.667, 0.717, 1.054], [8.12, 0.723, 9.031], [9.979, 7.665, 1.065], [9.311, 4.799, 6.204], [3.212, 4.205, 2.815], [8.286, 7.433, 9.208], [4.078, 2.6, 4.998]], "Si": [[4.816, 4.315, 2.216], [6.759, 7.517, 8.666], [7.44, 0.165, 7.652], [2.893, 0.503, 2.017], [8.819, 6.745, 0.453], [0.142, 0.902, 7.001], [0.685, 3.906, 6.356], [6.768, 8.288, 5.728], [3.792, 8.07, 5.582], [8.56, 1.048, 2.208], [1.97, 10.071, 4.616], [5.84, 2.358, 8.428], [9.546, 1.245, 9.643], [2.993, 7.464, 8.441], [5.941, 4.606, 7.663], [0.346, 4.11, 0.383], [1.55, 7.188, 3.936], [4.593, 1.611, 0.822], [8.931, 5.967, 4.972], [2.007, 4.977, 1.829], [7.979, 0.769, 4.941], [5.972, 7.092, 1.367], [1.484, 7.876, 1.129]]}}, "structure_relaxed_by_dft": {"cubic_cell_side_angstrom": 10.12, "positions_angstrom": {"Al": [[7.694, 3.554, 3.408], [5.638, 3.223, 5.046], [2.987, 4.405, 8.686], [2.68, 2.908, 4.135], [5.967, 9.72, 2.951], [1.907, 10.082, 9.872], [8.161, 3.271, 6.577]], "N": [[1.93, 6.642, 2.335], [0.61, 0.567, 8.617], [1.995, 4.618, 0.156], [4.605, 0.702, 2.278], [8.695, 0.411, 6.491], [2.089, 8.144, 9.616], [6.852, 8.686, 7.447], [7.433, 2.48, 4.996], [4.628, 3.596, 8.26], [2.935, 1.344, 0.475], [7.148, 3.436, 8.067], [6.804, 9.673, 4.704], [1.897, 9.402, 1.617]], "O": [[5.311, 7.599, 5.521], [5.986, 4.624, 6.005], [9.122, 0.773, 3.741], [7.956, 7.138, 5.464], [1.155, 8.774, 4.115], [4.892, 3.231, 1.078], [5.787, 7.769, 9.97], [5.025, 5.775, 1.532], [5.612, 1.385, 9.723], [8.176, 2.588, 2.096], [2.185, 1.194, 3.494], [7.311, 0.073, 1.964], [9.847, 2.83, 9.762], [1.337, 3.641, 4.918], [3.478, 9.508, 4.906], [1.309, 0.606, 5.927], [5.513, 8.097, 2.528], [5.887, 3.957, 3.363], [9.919, 2.57, 6.811], [6.135, 1.135, 7.33], [1.657, 4.313, 7.507], [0.624, 4.1, 2.081], [3.547, 6.041, 8.353], [8.344, 5.079, 3.788], [0.3, 6.446, 4.625], [7.528, 6.658, 1.464], [6.258, 6.099, 8.082], [3.321, 8.358, 7.175], [9.358, 5.258, 0.145], [2.841, 6.948, 4.943], [9.679, 0.703, 1.051], [8.103, 0.717, 9.047], [9.992, 7.668, 1.036], [9.309, 4.775, 6.184], [3.217, 4.206, 2.799], [8.296, 7.38, 9.205], [4.08, 2.592, 4.997]], "Si": [[4.836, 4.337, 2.194], [6.773, 7.494, 8.67], [7.42, 0.169, 7.66], [2.921, 0.505, 2.01], [8.812, 6.732, 0.471], [0.143, 0.894, 7.018], [0.695, 3.913, 6.344], [6.782, 8.288, 5.724], [3.798, 8.073, 5.622], [8.56, 1.016, 2.201], [1.974, 10.067, 4.622], [5.835, 2.353, 8.429], [9.531, 1.236, 9.653], [2.981, 7.468, 8.455], [5.924, 4.593, 7.63], [0.332, 4.101, 0.415], [1.559, 7.19, 3.96], [4.596, 1.645, 0.819], [8.926, 5.951, 4.96], [2.006, 4.98, 1.831], [7.984, 0.77, 4.934], [5.967, 7.129, 1.369], [1.488, 7.875, 1.139]]}}, "run_times": ["a learned potential's quench at 7 K/ps in LAMMPS, 4 melts to a run, 4 runs (400 atoms): 4,167 to 4,818 s each on 4 vCPUs (AMD EPYC).", "a learned potential's quench of 6 small cells in LAMMPS (80 atoms): 400 s on 4 vCPUs (AMD EPYC).", "r²SCAN relaxation, 6 runs (80 atoms): 21 to 39 s each on 16 vCPUs (Intel Xeon).", "r²SCAN single point, 6 runs (80 atoms): 6 to 17 s each on 16 vCPUs (AMD EPYC, Intel Xeon).", "HSE06 single point, 6 runs (80 atoms): 17 to 21 s each on 16 vCPUs (Intel Xeon)."]}